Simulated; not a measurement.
{"property": "how strain changes a point defect's energies", "host": "zinc-blende GaP", "formula": "GaP", "defect": "Zn on a site of Ga paired with an interstitial H", "symbol": "Zn_Ga–H_i", "method": "Plane-wave PAW DFT, in a supercell of 256 sites with one k-point away from Γ, Gaussian smearing of 0.01 eV and no symmetry, at 0 K and without vibrations, dispersion or spin–orbit coupling. Each charge starts from its own lowest site, structure and spin, which a search of many sites, rebonded shapes and random moves had found in r²SCAN and HSE06, without strain and with an older build. HSE06 relaxed the atoms to 0.005 eV/Å without strain, and to 0.01 at each strain of the series. DD-r²SCAN and r²SCAN each moved the atoms again, without strain. Each method has its own lattice and elastic constants, and its cutoff's middle is 510 eV in HSE06, 570 eV in DD-r²SCAN and 570 eV in r²SCAN. DD-r²SCAN is a dielectric-dependent global hybrid on r²SCAN, whose 10.7% of exact exchange is the inverse of r²SCAN's optical permittivity. G₀W₀ gives only the slope of the host's gap, on r²SCAN's orbitals and lattice and among 6×6×6 k-points. Each relaxed cell was searched for lower electronic states. A strained one starts from the unstrained structure and magnetic order, so another form may come lower under strain. Dipoles come from the stress less the perfect supercell's, averaged over the defect's own symmetry. Charged formation energies have Kumagai and Oba's correction, with r²SCAN's static permittivity and its slope in the strain. Their dipoles take the band edge's own slope, in place of the program's estimated offset.", "known_error": "Against measurements, and as a share of their mean size, HSE06 missed the volumes of 12 dopants in Si, Ge, GaAs and diamond by 20% on average, the pressure shifts of 16 levels in Si, Ge, GaAs and InP by 19%, and the traceless dipoles of 6 defects in Si and diamond by 26%, with every clear sign right. Most of those levels' shifts are largely the band's own. No other host was checked, and so no oxide or nitride.", "definitions": "Strain and stress are positive in tension. The conventional cell's a lies along x and its b in the plane of x and y, and tensors are listed as xx, yy, zz, yz, xz and xy. The elastic dipole is minus the formation energy's slope in the strain, with the atoms' chemical potentials fixed. The relaxation volume is that energy's slope in the pressure, where 1 Å³ is 6.24 meV/GPa. It's the crystal's change of volume at a fixed number of sites. An atom's listed neighbours are only its nearest, and may leave out bonds that are over about a tenth longer. A charged defect's values depend on where its electrons go, and have the Fermi level tied to the valence band's top unless they name the conduction band. Where a strain splits either edge, dipoles and slopes take its mean, while the series takes the highest valence state and the lowest conduction one. Under biaxial strain the crystal is a film on the named plane with a free face, and under uniaxial stress a bar along the named direction with free sides, both by linear elasticity. Slopes are for the printed orientation under each equivalent plane or direction. The series takes at each sign the one that lowers the energy most, as if the defect could turn. Each charge is oriented and turned by itself, so the difference of two charges' printed slopes needn't be a level's.", "notes": ["In HSE06's lowest form at the charge 0, the H that has 1 P at 1.41 Å also has 1 Zn at 1.92 Å, at the bond's other end.", "At the charge -2: In the search this pair lay above its separated parts at every Fermi level, so it isn't bound, and would last only while they can't move.", "At a biaxial strain of -2% in HSE06, the charge 0 may have changed its form, as an atom moved 0.33 Å."], "host_crystal": {"space_group": "F-43m", "a_b_c_Å": {"HSE06": [5.465, 5.465, 5.465], "DD-r²SCAN": [5.444, 5.444, 5.444], "r²SCAN": [5.452, 5.452, 5.452]}, "volume_per_atom_Å3": {"HSE06": 20.4, "DD-r²SCAN": 20.17, "r²SCAN": 20.26}, "bulk_modulus_GPa": {"HSE06": 88, "DD-r²SCAN": 91, "r²SCAN": 88}, "elastic_constants_in_HSE06_GPa": {"C11": 142, "C12": 61, "C44": 72}, "band_gap_eV": {"HSE06": 2.27, "DD-r²SCAN": 2.35, "r²SCAN": 1.85}, "gap_under_pressure_meV_per_GPa": {"HSE06": -19.7, "DD-r²SCAN": -18.0, "r²SCAN": -19.1, "G₀W₀": -13.3}, "dipole_to_add_per_unit_charge_for_the_conduction_band_in_HSE06_eV": [-1.7, -1.7, -1.7, 0.0, 0.0, 0.0]}, "states": [{"charge": 0, "net_spin_μB": 0, "structure_in_HSE06": {"point_group_within_0.04_Å": "3m", "in_words": "One Zn has 1 H at 1.92 Å and 3 P at 2.30 Å, and lies 0.61 Å from a site of Ga, which in the perfect crystal has 4 neighbours at a mean 2.37 Å. One H lies between the sites, with 1 P at 1.41 Å. The host's other largest moves are P by 0.34 Å.", "nearest_atoms_Å": ["Zn -0.56 0.56 -0.55", "H 0.56 -0.56 0.55", "P 1.36 -1.36 1.37", "P 1.19 1.61 -1.61", "P -1.61 1.61 1.20", "P -1.61 -1.20 -1.61"]}, "Bader_charges_and_volumes_in_HSE06": "Zn +0.67 e and 14.8 Å³; H -0.53 e and 7.7 Å³; the perfect host's Ga +0.97 e and 14.6 Å³; the perfect host's P -0.97 e and 26.2 Å³", "elastic_dipole_eV": {"HSE06": [5.2, 5.2, 5.2, -0.9, 0.9, -0.9], "DD-r²SCAN": [5.1, 5.1, 5.1, -0.9, 0.9, -0.9], "r²SCAN": [4.8, 4.8, 4.8, -0.9, 0.9, -0.9]}, "relaxation_volume_Å3": {"HSE06": 9.5, "DD-r²SCAN": 8.9, "r²SCAN": 8.8}, "slopes_of_the_formation_energy": {"meV_per_%_of_biaxial_strain": {"(0 0 1), (0 1 0), (1 0 0)": {"HSE06": -60, "DD-r²SCAN": -58, "r²SCAN": -55}}, "meV_per_%_of_strain_under_uniaxial_stress": {"[1 1 0], [1 0 -1], [0 1 1]": {"HSE06": -20, "DD-r²SCAN": -19, "r²SCAN": -18}, "[1 -1 0], [0 1 -1], [1 0 1]": {"HSE06": -38, "DD-r²SCAN": -38, "r²SCAN": -36}}}}, {"charge": -2, "net_spin_μB": 0, "structure_in_HSE06": {"point_group_within_0.04_Å": "m", "in_words": "One Zn has 4 P at 2.36 to 2.38 Å and 1 H at 2.49 Å, and lies on a site of Ga, which in the perfect crystal has 4 neighbours at a mean 2.37 Å. One H lies between the sites, with 1 Ga at 1.70 Å. The host's other largest moves are Ga by 0.57 Å.", "nearest_atoms_Å": ["H 0.73 -0.69 -0.73", "Zn -0.73 0.69 0.73", "Ga 1.67 0.36 -1.67", "P 0.60 2.13 -0.60", "P 0.64 -0.68 2.10", "P -2.11 2.05 2.11", "P -2.10 -0.68 -0.64"]}, "Bader_charges_and_volumes_in_HSE06": "Zn +0.71 e and 13.7 Å³; H -0.49 e and 6.5 Å³", "elastic_dipole_eV": {"HSE06": [1.9, 1.7, 1.9, 0.6, 0.5, -0.6], "DD-r²SCAN": [1.8, 1.6, 1.8, 0.7, 0.5, -0.7], "r²SCAN": [1.4, 1.2, 1.4, 0.7, 0.5, -0.7]}, "relaxation_volume_Å3": {"HSE06": 3.3, "DD-r²SCAN": 3.0, "r²SCAN": 2.4}, "relaxation_volume_with_the_Fermi_level_at_the_conduction_band_Å3": {"HSE06": 9.6, "DD-r²SCAN": 8.8, "r²SCAN": 8.5}, "slopes_of_the_formation_energy": {"meV_per_%_of_biaxial_strain": {"(0 0 1), (1 0 0)": {"HSE06": -20, "DD-r²SCAN": -18, "r²SCAN": -14}, "(0 1 0)": {"HSE06": -23, "DD-r²SCAN": -22, "r²SCAN": -18}}, "meV_per_%_of_strain_under_uniaxial_stress": {"[1 1 0], [0 1 -1]": {"HSE06": -3, "DD-r²SCAN": -2, "r²SCAN": 0}, "[1 -1 0], [0 1 1], [1 0 1]": {"HSE06": -16, "DD-r²SCAN": -16, "r²SCAN": -14}, "[1 0 -1]": {"HSE06": -6, "DD-r²SCAN": -6, "r²SCAN": -4}}}}], "levels": [{"transition": "(0/-2)", "above_the_valence_band_eV": {"HSE06": 1.98, "DD-r²SCAN": 1.98, "r²SCAN": 1.67}, "growth_of_its_distance_from_the_valence_band_meV_per_GPa": {"HSE06": -19, "DD-r²SCAN": -18, "r²SCAN": -20}, "growth_of_its_distance_from_the_conduction_band_meV_per_GPa": {"HSE06": 0, "DD-r²SCAN": 0, "r²SCAN": 1}}], "agreement_of_the_methods": "Each of the defect's volumes and slopes has 3 methods. Of the 10 that aren't close to zero, they agree on every sign, and their range is a median 10% of the largest size. They agree on the order of the charges' volumes.", "series_in_HSE06": {"hydrostatic_pressure": {"volume_change_%": [-1.5, 0.0, 1.5], "pressure_GPa": [1.36, 0.0, -1.27], "band_gap_eV": [2.246, 2.271, 2.295], "charge_0": {"change_in_formation_energy_meV": [79, 0, -78], "mean_distance_from_Zn_to_its_1_nearest_H_Å": [1.9, 1.919, 1.939], "mean_distance_from_H_to_its_1_nearest_P_Å": [1.404, 1.406, 1.408]}, "charge_-2": {"change_in_formation_energy_meV": [25, 0, -31], "mean_distance_from_Zn_to_its_4_nearest_P_Å": [2.358, 2.371, 2.385], "mean_distance_from_H_to_its_1_nearest_Ga_Å": [1.707, 1.697, 1.689]}, "(0/-2)_above_the_valence_band_eV": [1.952, 1.979, 2.002]}, "biaxial_strain_on_(0 0 1)_unless_another_is_named": {"strain_%": [-2.0, -1.0, 0.0, 1.0, 2.0], "stress_GPa": [-3.21, -1.55, 0.0, 1.46, 2.82], "volume_change_per_unit_strain": 1.14, "band_gap_eV": [2.047, 2.16, 2.271, 2.114, 1.96], "rise_of_the_valence_top_beyond_its_mean_slope_meV": [82, 39, 0, 71, 138], "what_spin–orbit_coupling_would_add_to_that_rise_meV": [-1, -1, 0, -19, -24], "charge_0": {"change_in_formation_energy_meV": [96, 54, 0, -64, -134], "mean_distance_from_Zn_to_its_1_nearest_H_Å": [1.905, 1.908, 1.919, 1.937, 1.959], "mean_distance_from_H_to_its_1_nearest_P_Å": [1.408, 1.406, 1.406, 1.408, 1.411]}, "charge_-2": {"plane": ["(0 0 1)", "(0 0 1)", null, "(0 1 0)", "(0 1 0)"], "change_in_formation_energy_meV": [-132, -60, 0, -166, -326], "mean_distance_from_Zn_to_its_4_nearest_P_Å": [2.35, 2.361, 2.371, 2.381, 2.391], "mean_distance_from_H_to_its_1_nearest_Ga_Å": [1.717, 1.706, 1.697, 1.692, 1.686]}, "(0/-2)_above_the_valence_band_eV": [1.864, 1.921, 1.979, 1.928, 1.882]}, "uniaxial_stress_along_[1 1 0]_unless_another_is_named": {"strain_%": [-1.0, 0.0, 1.0], "stress_GPa": [-1.5, 0.0, 1.44], "volume_change_per_unit_strain": 0.56, "band_gap_eV": [2.176, 2.271, 2.184], "rise_of_the_valence_top_beyond_its_mean_slope_meV": [60, 0, 34], "what_spin–orbit_coupling_would_add_to_that_rise_meV": [-17, 0, -6], "charge_0": {"direction": ["[1 1 0]", null, "[1 -1 0]"], "change_in_formation_energy_meV": [20, 0, -43], "mean_distance_from_Zn_to_its_1_nearest_H_Å": [1.919, 1.919, 1.938], "mean_distance_from_H_to_its_1_nearest_P_Å": [1.406, 1.406, 1.408]}, "charge_-2": {"direction": ["[1 1 0]", null, "[1 -1 0]"], "change_in_formation_energy_meV": [-121, 0, -86], "mean_distance_from_Zn_to_its_4_nearest_P_Å": [2.366, 2.371, 2.376], "mean_distance_from_H_to_its_1_nearest_Ga_Å": [1.704, 1.697, 1.696]}, "(0/-2)_above_the_valence_band_eV": [1.908, 1.979, 1.957]}}, "run_times": ["HSE06 relaxation and search for lower states of the perfect supercell, in the DFT code (256 atoms): 81 s on one H100.", "HSE06 relaxation and search for lower states, in the DFT code, 2 runs (257 atoms): 85 to 86 s each on one H100.", "HSE06 relaxations and searches for lower states under strain of the perfect supercell, in the DFT code, 4 runs (256 atoms): 134 to 281 s each on one H200.", "HSE06 relaxations and searches for lower states under strain of the perfect supercell, in the DFT code (256 atoms): 145 s on one H100.", "HSE06 relaxations and searches for lower states under strain, in the DFT code, 2 runs (257 atoms): 629 to 722 s each on one H100.", "DD-r²SCAN relaxation and search for lower states of the perfect supercell, in the DFT code (256 atoms): 99 s on one H200.", "DD-r²SCAN relaxation and search for lower states, in the DFT code, 2 runs (257 atoms): 113 to 122 s each on one H100.", "r²SCAN relaxation and search for lower states of the perfect supercell, in the DFT code (256 atoms): 223 s on 32 vCPUs (AMD EPYC).", "r²SCAN relaxation and search for lower states, in the DFT code, 2 runs (257 atoms): 214 to 238 s each on 32 vCPUs (AMD EPYC)."]}